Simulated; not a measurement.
{"material": "P6₃/mmc Ti₂AlC(0001) on Cmcm TlI(010)", "family": "metals on semiconductors and insulators", "design": {"substrate": "TlI", "film": "Ti2AlC", "fit": 1}, "method": "One abrupt interface between two stoichiometric slabs in vacuum, at 0 K, with the film strained to the substrate. Indices are on the axes of each space group's standard setting. Each crystal was relaxed beforehand in r²SCAN+rVV10 in VASP. The learned potential PET-MAD ranked its faces and endings, and with D3 chose the arrangement, and but for magnetic metals and some other magnets set the film's thinning and inner displacements and each slab's far face, which DFT holds as they are. r²SCAN+rVV10 in our DFT code (PAW, 480 eV, dipole correction) relaxed up to 6 Å on each side of the interface, and the same atoms of each slab alone, for up to three pairs of endings. The values are those of the pair with the highest work of separation less the cost of its two cuts, which is the potential's less what the bare slabs gain in DFT. Band edges are those of the unstrained bulk crystals in HSE06, plus any spin–orbit shift from r²SCAN in VASP, lined up by the atoms' potentials in each slab's middle, and followed to the interface along any field there.", "check_against_measurements": {"summary": "The barriers were compared with published measurements on 249 pairs, whatever face was measured and with a pair's two barriers related by its measured gap, and were 0.45 eV off for electrons and 0.53 for holes (root mean square), with the largest misses on wide gaps. Their differences between two substrates under one metal beat predicting none, though for electrons only narrowly without the gaps of over 5 eV, but those between two metals on one substrate didn't: they were 0.44 eV off against 0.38, though 70% of those measured at 0.2 eV or more had the right sign. The works were compared with those of 62 pairs, mostly from liquid drops on ceramics or glass and then raised by 28% (the median by which the solid metals' calculated surface energies exceed their liquids' measured surface tensions), and were 0.76 J/m² too high on average, most of all on nitrides, SiC and diamond, and their differences were worse than predicting none (1.04 against 0.54 J/m²). The dipole is unchecked. Where two metals' barriers were calculated to differ by 0.65 eV or more, the measured difference was typically a third of that, so a ranking of metals is the calculation's, and may not hold in real contacts. The 25 electron barriers that were calculated at 0.6 eV or less, with 1.5 eV or more for holes, were 0.5 eV too low on average. About a fifth of the library was added after this comparison: most of its magnets, ordered alloys and semimetals, every crystal of over 24 atoms, and those with Pr, Nd or a noble gas. Eleven electron barriers with those metals, seven of them Cr's, were then 0.77 eV off, or 0.43 without Cr on BN, which was 2.2 eV too low. Three more were stopped unfinished.", "properties": {"electron barrier": {"bar": "missed, with an error in a change of substrate of 0.63 eV, against a bar of 0.40 and 1.31 for predicting no change", "least_change_taken_as_resolved": "0.65 eV"}, "hole barrier": {"bar": "missed, with an error in a change of substrate of 0.80 eV, against a bar of 0.40 and 1.71 for predicting no change", "least_change_taken_as_resolved": "0.8 eV"}}, "failed": {"a barrier's change between two metals on one substrate": "an error of 0.44 eV, against a bar of 0.40 and 0.38 for predicting no change", "work of separation": "an error in a change of 1.04 J/m², against a bar of 0.45 and 0.54 for predicting no change"}}, "warnings": ["Nothing tests how far the two crystals would react in time, or whether this interface could be grown. Other faces, endings or oxygen contents can give very different values."], "caution": "Some of these results are doubtful; see the notes after them.", "substrate": {"formula": "TlI", "space_group": "Cmcm", "lattice_lengths_A": [4.593, 12.852, 5.215], "face": "(010)", "cells_in_the_ending": 1, "outer_planes_before_relaxing": "Tl, I at 0.4 Å", "on_the_relaxed_bare_face": "each element's outermost atom lies at a depth of 0.0 Å for Tl and 0.3 Å for I", "r2scan_rvv10_gap_without_spin_orbit_coupling_eV": 2.4, "spin_orbit_coupling_included": true, "bare_ionisation_energy_eV": 5.28}, "film": {"formula": "Ti2AlC", "space_group": "P6_3/mmc", "lattice_lengths_A": [3.052, 3.052, 13.682], "face": "(0001)", "cells_in_the_ending": 1, "outer_planes_before_relaxing": "Ti, C at 1.1 Å, Ti at 2.3 Å", "on_the_relaxed_bare_face": "each element's outermost atom lies at a depth of 0.0 Å for Ti, 1.1 Å for C and 4.6 Å for Al", "note": "The lattice lengths are the unstrained crystal's, and the bare levels the strained film's.", "bare_work_function_eV": 4.81}, "fit": "6 cells of Ti₂AlC(0001) on 2 of TlI(010), with [1-100] along [001], in 47.9 Å² and 72 atoms; the film is strained by +0.3% and −1.3% in the plane and +0.3% along its normal", "values": {"hole_barrier_eV": 1.12, "work_of_separation_J_per_m2": 1.7, "shortest_distance_across_A": 2.75, "interface_dipole_eV": 0.65}, "standard_errors": {}, "definitions": {"hole_barrier_eV": "The Fermi level less the substrate's valence edge.", "work_of_separation_J_per_m2": "The energy to part the interface into two relaxed slabs, with the film still strained.", "shortest_distance_across_A": "The shortest distance between an atom of the substrate and one of the film.", "interface_dipole_eV": "How far joining raises the film's levels against the substrate's, from where a common vacuum level puts them."}, "search": ["the learned potential PET-MAD, with D3's dispersion, relaxed 32 placings of 2 pairs of endings, and has a work of separation of 1.81 J/m² for this one", "TlI ends, before relaxing and in one cell of its face, in Tl, I at 0.4 Å", "Ti₂AlC ends, before relaxing and in one cell of its face, in Ti, C at 1.1 Å, Ti at 2.3 Å"], "bonding": "shortest distance across 2.75 Å (Ti–I, the film's atom first); contacts within 1.17 times their covalent radii and 0.7 Å of both atoms' shortest: Ti–I 12.5 per nm² at 2.75–2.99 Å, Ti–Tl 8.4 per nm² at 3.16–3.24 Å", "structure": {"cell_A": [[0.0, 5.215, 0.0], [-9.185, 0.0, 0.0], [0.0, 0.0, 43.2]], "symbols": "Tl I I Tl Tl I I Tl Tl I I Tl Tl I I Tl Tl I I Tl Tl I I Tl Al Ti C Ti Al Ti C Ti Al Ti C Ti Al Ti C Ti Al Ti C Ti Al Ti C Ti Al Ti C Ti Al Ti C Ti Al Ti C Ti Al Ti C Ti Al Ti C Ti Al Ti C Ti", "substrate_atoms": 24, "positions_from_the_learned_potential_A": [[-2.3, 3.9, 6.57], [-0.01, 1.3, 6.93], [-2.29, 3.92, 9.88], [-9.18, 1.31, 10.24], [-0.0, 3.91, 12.98], [-2.3, 1.3, 13.38], [-4.59, 3.91, 16.3], [-2.3, 1.3, 16.7], [-2.66, 3.93, 19.46], [-0.16, 1.27, 19.71], [-1.95, 1.59, 23.0], [-8.61, 3.83, 22.51], [-6.89, 3.9, 6.57], [-4.6, 1.3, 6.93], [-6.88, 3.92, 9.88], [-4.59, 1.31, 10.24], [-4.59, 3.91, 12.98], [-6.89, 1.3, 13.38], [-9.19, 3.91, 16.3], [-6.89, 1.3, 16.7], [-7.23, 3.88, 19.45], [-4.76, 1.32, 19.71], [-6.53, 1.1, 23.04], [-4.11, 4.01, 22.51], [-5.0, 3.55, 36.63], [-6.54, 2.69, 34.39], [-5.0, 1.82, 33.22], [-5.01, 3.56, 32.07], [-6.54, 2.7, 29.82], [-5.01, 3.56, 27.56], [-5.0, 1.82, 26.38], [-6.53, 2.71, 25.27], [-8.06, 3.55, 36.63], [-0.41, 2.69, 34.39], [-8.07, 1.82, 33.22], [-8.07, 3.56, 32.07], [-0.41, 2.7, 29.82], [-8.06, 3.56, 27.56], [-8.07, 1.83, 26.38], [-0.44, 2.71, 25.26], [-6.53, 0.94, 36.63], [-8.07, 0.08, 34.39], [-6.54, 4.43, 33.22], [-6.54, 0.95, 32.07], [-8.07, 0.09, 29.82], [-6.54, 0.96, 27.56], [-6.54, 4.44, 26.41], [-8.07, 0.05, 25.27], [-1.94, 3.55, 36.63], [-3.47, 2.69, 34.39], [-1.94, 1.82, 33.22], [-1.94, 3.56, 32.07], [-3.48, 2.7, 29.82], [-1.94, 3.56, 27.58], [-1.94, 1.81, 26.44], [-3.45, 2.71, 25.28], [-0.41, 0.94, 36.63], [-1.94, 0.08, 34.39], [-0.41, 4.43, 33.22], [-0.41, 0.95, 32.07], [-1.94, 0.09, 29.82], [-0.4, 0.96, 27.56], [-0.41, 4.43, 26.43], [-1.95, 0.06, 25.29], [-3.47, 0.94, 36.63], [-5.0, 0.08, 34.39], [-3.47, 4.43, 33.22], [-3.47, 0.95, 32.07], [-5.01, 0.09, 29.82], [-3.49, 0.95, 27.57], [-3.48, 4.43, 26.43], [-5.01, 0.04, 25.27]], "relaxed_positions_A": [[-2.3, 3.9, 6.57], [-0.01, 1.3, 6.93], [-2.29, 3.92, 9.88], [-9.18, 1.31, 10.24], [0.0, 3.91, 12.98], [-2.3, 1.3, 13.38], [-4.59, 3.91, 16.3], [-2.3, 1.3, 16.7], [-2.57, 3.95, 19.4], [-0.15, 1.29, 19.66], [-1.87, 1.57, 23.07], [-8.63, 3.83, 22.47], [-6.89, 3.9, 6.57], [-4.6, 1.3, 6.93], [-6.88, 3.92, 9.88], [-4.59, 1.31, 10.24], [-4.59, 3.91, 12.98], [-6.89, 1.3, 13.38], [-9.19, 3.91, 16.3], [-6.89, 1.3, 16.7], [-7.17, 3.89, 19.39], [-4.74, 1.34, 19.69], [-6.51, 1.06, 23.08], [-4.0, 4.02, 22.49], [-5.01, 3.55, 36.68], [-6.54, 2.69, 34.44], [-5.01, 1.83, 33.27], [-5.01, 3.57, 32.12], [-6.54, 2.7, 29.87], [-5.02, 3.55, 27.61], [-5.01, 1.82, 26.4], [-6.54, 2.72, 25.31], [-8.07, 3.55, 36.68], [-0.42, 2.69, 34.44], [-8.07, 1.83, 33.27], [-8.07, 3.57, 32.12], [-0.42, 2.7, 29.87], [-8.07, 3.56, 27.6], [-8.08, 1.82, 26.39], [-0.43, 2.73, 25.31], [-6.54, 0.94, 36.68], [-8.07, 0.09, 34.44], [-6.54, 4.43, 33.27], [-6.54, 0.96, 32.12], [-8.08, 0.1, 29.87], [-6.54, 0.96, 27.58], [-6.54, 4.44, 26.43], [-8.08, 0.05, 25.32], [-1.95, 3.55, 36.68], [-3.48, 2.69, 34.44], [-1.95, 1.83, 33.27], [-1.95, 3.57, 32.12], [-3.48, 2.7, 29.87], [-1.95, 3.55, 27.62], [-1.95, 1.81, 26.46], [-3.47, 2.71, 25.32], [-0.42, 0.94, 36.68], [-1.95, 0.09, 34.44], [-0.42, 4.43, 33.27], [-0.42, 0.96, 32.12], [-1.95, 0.1, 29.87], [-0.41, 0.95, 27.6], [-0.42, 4.43, 26.47], [-1.96, 0.05, 25.36], [-3.48, 0.94, 36.68], [-5.01, 0.09, 34.44], [-3.48, 4.43, 33.27], [-3.48, 0.96, 32.12], [-5.01, 0.1, 29.87], [-3.49, 0.95, 27.6], [-3.48, 4.41, 26.48], [-4.99, 0.04, 25.32]], "largest_force_eV_per_A": 0.047}, "notes_on_the_results": {"known_limit": "Against measurements of liquid metals on crystals with a gap, this method's works of separation did worse than predicting no change. They are those of ideal, clean faces, and can be many times the measured ones, above all on diamond, SiC and nitrides. Our DFT code often warns that a k-mesh, which is shifted off Γ, lacks the crystal's symmetry. For 107 bulk crystals with that warning, the HSE06 gaps were within 0.1 eV of VASP's. Its effect on the slabs is untested. ", "warnings": ["The joined cell has rearranged, moving an atom of I in TlI by 2.9 Å, and another search could end elsewhere."]}, "run_times": ["structure search with the learned potential PET-MAD and D3 (72 atoms): 96 s on 16 vCPUs (AMD EPYC).", "r²SCAN+rVV10 potentials and edges of a bulk crystal in our DFT code (4 atoms): 6 s on 16 vCPUs (AMD EPYC).", "HSE06 band edges of a bulk crystal in our DFT code (4 atoms): 13 s on 16 vCPUs (AMD EPYC).", "r²SCAN+rVV10 relaxation of a slab in our DFT code, 5 runs (24 to 72 atoms): 23 to 168 s each on 16 vCPUs (Intel Xeon).", "r²SCAN+rVV10 single point of a slab in our DFT code, 5 runs (24 to 72 atoms): 39 to 221 s each on 16 vCPUs (Intel Xeon)."]}